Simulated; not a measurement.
{"property": "how strain changes a point defect's energies", "host": "wurtzite GaN", "formula": "GaN", "defect": "As on a site of N paired with F on a site of N", "symbol": "As_N–F_N", "method": "Plane-wave PAW DFT, in a supercell of 156 sites with one k-point away from Γ, Gaussian smearing of 0.01 eV and no symmetry, at 0 K and without vibrations, dispersion or spin–orbit coupling. Each charge starts from its own lowest site, structure and spin, which a search of many sites, rebonded shapes and random moves had found in r²SCAN and HSE06, without strain and with an older build. HSE06 relaxed the atoms to 0.005 eV/Å without strain, and to 0.01 at each strain of the series. DD-r²SCAN and r²SCAN each moved the atoms again, without strain. Each method has its own lattice and elastic constants, and its cutoff's middle is 510 eV in HSE06, 570 eV in DD-r²SCAN and 570 eV in r²SCAN. DD-r²SCAN is a dielectric-dependent global hybrid on r²SCAN, whose 18.4% of exact exchange is the inverse of r²SCAN's optical permittivity. G₀W₀ gives only the slope of the host's gap, on r²SCAN's orbitals and lattice and among 6×6×2 k-points, and warned that its gap or screening isn't converged. Each relaxed cell was searched for lower electronic states. A strained one starts from the unstrained structure and magnetic order, so another form may come lower under strain. Dipoles come from the stress less the perfect supercell's, averaged over the defect's own symmetry. Charged formation energies have Kumagai and Oba's correction, with r²SCAN's static permittivity and its slope in the strain. Their dipoles take the band edge's own slope, in place of the program's estimated offset.", "known_error": "Against measurements, and as a share of their mean size, HSE06 missed the volumes of 12 dopants in Si, Ge, GaAs and diamond by 20% on average, the pressure shifts of 16 levels in Si, Ge, GaAs and InP by 19%, and the traceless dipoles of 6 defects in Si and diamond by 26%, with every clear sign right. Most of those levels' shifts are largely the band's own. No other host was checked, and so no oxide or nitride.", "definitions": "Strain and stress are positive in tension. The conventional cell's a lies along x and its b in the plane of x and y, and tensors are listed as xx, yy, zz, yz, xz and xy. The elastic dipole is minus the formation energy's slope in the strain, with the atoms' chemical potentials fixed. The relaxation volume is that energy's slope in the pressure, where 1 Å³ is 6.24 meV/GPa. It's the crystal's change of volume at a fixed number of sites. An atom's listed neighbours are only its nearest, and may leave out bonds that are over about a tenth longer. A charged defect's values depend on where its electrons go, and have the Fermi level tied to the valence band's top unless they name the conduction band. Where a strain splits either edge, dipoles and slopes take its mean, while the series takes the highest valence state and the lowest conduction one. Under biaxial strain the crystal is a film on the named plane with a free face, and under uniaxial stress a bar along the named direction with free sides, both by linear elasticity. Slopes are for the printed orientation under each equivalent plane or direction. The series takes at each sign the one that lowers the energy most, as if the defect could turn. Each charge is oriented and turned by itself, so the difference of two charges' printed slopes needn't be a level's. The values hold only for the printed form and its copies under the host's symmetry. Any form on an unlike site or along an unlike bond (basal instead of along c, or the reverse) wasn't strained, though it can lie close in energy and have slopes of the other sign.", "notes": [], "host_crystal": {"space_group": "P6_3mc", "a_b_c_Å": {"HSE06": [3.185, 3.185, 5.178], "DD-r²SCAN": [3.171, 3.171, 5.157], "r²SCAN": [3.184, 3.184, 5.184]}, "volume_per_atom_Å3": {"HSE06": 11.37, "DD-r²SCAN": 11.23, "r²SCAN": 11.38}, "bulk_modulus_GPa": {"HSE06": 199, "DD-r²SCAN": 209, "r²SCAN": 196}, "elastic_constants_in_HSE06_GPa": {"C11": 368, "C12": 134, "C13": 96, "C33": 402, "C44": 101, "C66": 117}, "band_gap_eV": {"HSE06": 3.22, "DD-r²SCAN": 3.81, "r²SCAN": 2.37}, "gap_under_pressure_meV_per_GPa": {"HSE06": 38.6, "DD-r²SCAN": 37.6, "r²SCAN": 35.7, "G₀W₀": 46.2}, "dipole_to_add_per_unit_charge_for_the_conduction_band_in_HSE06_eV": [5.9, 5.9, 11.2, 0.0, 0.0, 0.0]}, "states": [{"charge": 2, "net_spin_μB": 0, "structure_in_HSE06": {"point_group_within_0.1_Å": "m", "in_words": "One As has 4 Ga at 2.24 to 2.29 Å, and lies on a site of N, which in the perfect crystal has 4 neighbours at a mean 1.95 Å. One F has 4 Ga at 2.15 to 2.29 Å, and lies 0.17 Å from a site of N, which in the perfect crystal has 4 neighbours at a mean 1.95 Å. The host's other largest moves are Ga by 0.43 Å, Ga by 0.36 Å and Ga by 0.32 Å.", "nearest_atoms_Å": ["F 0.81 0.47 -1.32", "As -0.81 -0.47 1.32", "Ga 0.73 0.42 -3.47", "Ga 0.73 2.50 -0.47", "Ga 2.54 -0.62 -0.47", "Ga -1.13 -0.65 -0.88", "Ga 1.01 0.58 2.15", "Ga -0.88 -2.61 2.12", "Ga -2.70 0.55 2.12"]}, "Bader_charges_and_volumes_in_HSE06": "As -1.01 e and 22.5 Å³; F -0.84 e and 12.4 Å³; the perfect host's Ga +1.69 e and 9.1 Å³; the perfect host's N -1.69 e and 13.7 Å³", "elastic_dipole_eV": {"HSE06": [32.5, 31.4, 23.5, 1.2, 2.1, 0.9], "DD-r²SCAN": [33.3, 32.1, 23.8, 1.2, 2.1, 1.0], "r²SCAN": [32.6, 31.5, 23.2, 1.2, 2.1, 0.9]}, "relaxation_volume_Å3": {"HSE06": 23.5, "DD-r²SCAN": 22.8, "r²SCAN": 23.7}, "relaxation_volume_with_the_Fermi_level_at_the_conduction_band_Å3": {"HSE06": 35.8, "DD-r²SCAN": 34.9, "r²SCAN": 35.2}, "slopes_of_the_formation_energy": {"meV_per_%_of_biaxial_strain": {"(0 0 1)": {"HSE06": -527, "DD-r²SCAN": -538, "r²SCAN": -531}}, "meV_per_%_of_strain_under_uniaxial_stress": {"[1 0 0], [1 1 0]": {"HSE06": -186, "DD-r²SCAN": -189, "r²SCAN": -186}, "[0 1 0]": {"HSE06": -165, "DD-r²SCAN": -166, "r²SCAN": -165}}}}, {"charge": 0, "net_spin_μB": 0, "structure_in_HSE06": {"point_group_within_0.1_Å": "1", "in_words": "One As has 4 Ga at 2.28 to 2.33 Å, and lies 0.29 Å from a site of N, which in the perfect crystal has 4 neighbours at a mean 1.95 Å. One F has 2 Ga at 1.91 to 1.92 Å, and lies 0.85 Å from a site of N, which in the perfect crystal has 4 neighbours at a mean 1.95 Å. The host's other largest moves are Ga by 0.65 Å, Ga by 0.36 Å and Ga by 0.31 Å.", "nearest_atoms_Å": ["F 1.54 -0.37 -0.26", "As -1.54 0.37 0.26", "Ga 1.35 -1.85 0.93", "Ga 1.35 0.24 -2.08", "Ga -1.81 -1.78 0.96", "Ga -1.81 0.29 -2.00", "Ga -3.54 1.31 0.95", "Ga 0.33 1.48 1.07"]}, "Bader_charges_and_volumes_in_HSE06": "As -1.02 e and 22.7 Å³; F -0.86 e and 10.8 Å³", "elastic_dipole_eV": {"HSE06": [17.5, 33.5, 33.1, 2.7, 1.6, 1.7], "DD-r²SCAN": [17.7, 34.5, 34.0, 2.9, 1.7, 1.7], "r²SCAN": [16.8, 33.0, 32.6, 2.6, 1.6, 1.5]}, "relaxation_volume_Å3": {"HSE06": 22.6, "DD-r²SCAN": 22.0, "r²SCAN": 22.4}, "slopes_of_the_formation_energy": {"meV_per_%_of_biaxial_strain": {"(0 0 1)": {"HSE06": -352, "DD-r²SCAN": -356, "r²SCAN": -345}}, "meV_per_%_of_strain_under_uniaxial_stress": {"[1 0 0]": {"HSE06": -14, "DD-r²SCAN": -9, "r²SCAN": -10}, "[1 1 0]": {"HSE06": -191, "DD-r²SCAN": -195, "r²SCAN": -188}, "[0 1 0]": {"HSE06": -153, "DD-r²SCAN": -156, "r²SCAN": -152}}}}], "levels": [{"transition": "(+2/0)", "notes": ["These charges' lowest forms are different centres, on unlike sites, along unlike axes or with their parts exchanged. So this level and its shifts hold only if the defect can move from one to the other."], "above_the_valence_band_eV": {"HSE06": 2.22, "DD-r²SCAN": 2.44, "r²SCAN": 1.64}, "growth_of_its_distance_from_the_valence_band_meV_per_GPa": {"HSE06": -3, "DD-r²SCAN": -2, "r²SCAN": -4}, "growth_of_its_distance_from_the_conduction_band_meV_per_GPa": {"HSE06": 41, "DD-r²SCAN": 40, "r²SCAN": 40}}], "agreement_of_the_methods": "Each of the defect's volumes and slopes has 3 methods. Of the 12 that aren't close to zero, they agree on every sign, and their range is a median 3% of the largest size. They agree on the order of the charges' volumes.", "series_in_HSE06": {"hydrostatic_pressure": {"volume_change_%": [-1.5, 0.0, 1.5], "pressure_GPa": [3.09, 0.0, -2.88], "band_gap_eV": [3.341, 3.225, 3.11], "charge_+2": {"change_in_formation_energy_meV": [439, 0, -430], "the_same_at_the_conduction_band_meV": [671, 0, -660], "mean_distance_from_As_to_its_4_nearest_Ga_Å": [2.257, 2.266, 2.275], "mean_distance_from_F_to_its_4_nearest_Ga_Å": [2.195, 2.212, 2.23]}, "charge_0": {"change_in_formation_energy_meV": [425, 0, -417], "mean_distance_from_As_to_its_4_nearest_Ga_Å": [2.288, 2.298, 2.309], "mean_distance_from_F_to_its_2_nearest_Ga_Å": [1.909, 1.916, 1.924]}, "(+2/0)_between_different_centres_above_the_valence_band_eV": [2.216, 2.223, 2.229]}, "biaxial_strain_on_(0 0 1)": {"strain_%": [-2.0, -1.0, 0.0, 1.0, 2.0], "stress_GPa": [-9.77, -4.71, 0.0, 4.37, 8.4], "volume_change_per_unit_strain": 1.52, "band_gap_eV": [3.321, 3.282, 3.225, 3.094, 2.944], "rise_of_the_valence_top_beyond_its_mean_slope_meV": [15, 4, 0, 62, 137], "charge_+2": {"change_in_formation_energy_meV": [1064, 530, 0, -408, -799], "the_same_at_the_conduction_band_meV": [1256, 644, 0, -669, -1361], "mean_distance_from_As_to_its_4_nearest_Ga_Å": [2.246, 2.255, 2.266, 2.277, 2.29], "mean_distance_from_F_to_its_4_nearest_Ga_Å": [2.175, 2.193, 2.212, 2.235, 2.26]}, "charge_0": {"change_in_formation_energy_meV": [669, 344, 0, -358, -724], "mean_distance_from_As_to_its_4_nearest_Ga_Å": [2.275, 2.287, 2.298, 2.311, 2.323], "mean_distance_from_F_to_its_2_nearest_Ga_Å": [1.91, 1.912, 1.916, 1.921, 1.926]}, "(+2/0)_between_different_centres_above_the_valence_band_eV": [2.025, 2.13, 2.223, 2.248, 2.26]}, "uniaxial_stress_along_[1 0 0]_unless_another_is_named": {"strain_%": [-1.0, 0.0, 1.0], "stress_GPa": [-3.15, 0.0, 3.02], "volume_change_per_unit_strain": 0.52, "band_gap_eV": [3.206, 3.225, 3.166], "rise_of_the_valence_top_beyond_its_mean_slope_meV": [39, 0, 36], "charge_+2": {"direction": ["[0 1 0]", null, "[1 0 0]"], "change_in_formation_energy_meV": [239, 0, -119], "the_same_at_the_conduction_band_meV": [201, 0, -237], "mean_distance_from_As_to_its_4_nearest_Ga_Å": [2.263, 2.266, 2.27], "mean_distance_from_F_to_its_4_nearest_Ga_Å": [2.207, 2.212, 2.221]}, "charge_0": {"direction": ["[1 0 0]", null, "[1 1 0]"], "change_in_formation_energy_meV": [12, 0, -194], "mean_distance_from_As_to_its_4_nearest_Ga_Å": [2.294, 2.298, 2.304], "mean_distance_from_F_to_its_2_nearest_Ga_Å": [1.915, 1.916, 1.918]}, "(+2/0)_between_different_centres_above_the_valence_band_eV": [2.109, 2.223, 2.185]}}, "run_times": ["HSE06 relaxation and search for lower states of the perfect supercell, in the DFT code (156 atoms): 30 s on one H200.", "HSE06 relaxation and search for lower states, in the DFT code, 2 runs (156 atoms): 34 s each on one H200.", "HSE06 relaxations and searches for lower states under strain of the perfect supercell, in the DFT code, 4 runs (156 atoms): 46 to 88 s each on one H200.", "HSE06 relaxations and searches for lower states under strain, in the DFT code, 2 runs (156 atoms): 171 to 203 s each on one H200.", "HSE06 relaxations and searches for lower states under strain of the perfect supercell, in the DFT code (156 atoms): 52 s on one H100.", "DD-r²SCAN relaxation and search for lower states of the perfect supercell, in the DFT code (156 atoms): 40 s on one H200.", "DD-r²SCAN relaxation and search for lower states, in the DFT code, 2 runs (156 atoms): 37 to 49 s each on one H200.", "r²SCAN relaxation and search for lower states of the perfect supercell, in the DFT code (156 atoms): 181 s on 8 vCPUs (AMD EPYC).", "r²SCAN relaxation and search for lower states, in the DFT code, 2 runs (156 atoms): 172 to 181 s each on 8 vCPUs (AMD EPYC, Intel Xeon)."]}